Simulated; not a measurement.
{"formula": "Ba3Pd4As4", "space_group": "Pmmm", "property": "plasma frequency and Fermi velocity", "method": {"name": "r²SCAN", "program": "Our DFT code and BoltzTraP2 26.3.1", "known_error": "In our tests on 28 metals, its plasma frequencies missed the measured ones by 13% in the median and were mostly too high, most of all in the magnets Fe and FeSn, at 1.7 and 2.6 times the measured."}, "notes": ["BoltzTraP2 interpolated the bands from 360 irreducible k-points. The sums over the Fermi surface are at 300 K, without spin–orbit coupling. The plasma frequency is Drude's, unscreened. All electrons are taken to have one mean free path λ, which isn't calculated. Correlations that make electrons heavier are left out."], "values": {"plasma_frequency_eV": 3.04, "rms_fermi_velocity_1e5_m_per_s": 5.18, "resistivity_times_mean_free_path_1e-16_ohm_m2": 29.3, "lowest_plasma_frequency_eV": 2.65, "highest_plasma_frequency_eV": 3.5, "resistivity_times_mean_free_path_along_best_axis_1e-16_ohm_m2": 22.8, "resistivity_times_mean_free_path_along_worst_axis_1e-16_ohm_m2": 34.7}, "structure": {"cell": {"a": 4.433, "b": 4.552, "c": 12.854}, "sites": [["Ba", "1a", 0, 0, 0], ["Ba", "2s", 0.5, 0, 0.2986], ["Pd", "1c", 0, 0, 0.5], ["Pd", "1h", 0.5, 0.5, 0.5], ["Pd", "2r", 0, 0.5, 0.1922], ["As", "2r", 0, 0.5, 0.3913], ["As", "2t", 0.5, 0.5, 0.1008]], "relaxed_in": "r²SCAN", "starting_structure": "a guess, made by putting other elements into another crystal's structure, and relaxing or resizing it with learned potentials"}, "ground_state": {"method": "r²SCAN", "program": "our DFT code", "energy_above_hull_meV_per_atom": 0, "magnetic_order": "none"}, "notes_on_the_results": {"notes": ["The plasma frequency is 3.50 eV along a, 2.91 along c and 2.65 along b, with a root mean square of 3.04. On their own k-mesh, these sums have 0.31 states per eV and atom at the Fermi level.", "The resistivity times λ is 22.8 × 10⁻¹⁶ Ω m² along a, 33.9 along c and 34.7 along b, with a harmonic mean of 29.3.", "The remaining notes are on the crystal's structure and ground state.", "An estimate puts this formula's other structure higher. It rests on a stored DFT result in VASP's r²SCAN, shifted by a fit to the scale of our DFT code's r²SCAN. Only the shift depends on a structure that a learned potential relaxed."]}, "run_times": {"this_property": ["Our DFT code, r²SCAN single point with band energies, 5 runs (11 atoms, 196 k-points): from 9 s (bands at 64 k-points) to 73 s (bands at 320 k-points) on 16 vCPUs, summing to 2.4 min.", "BoltzTraP2, band interpolation and Boltzmann transport, 3 runs (11 atoms, 4 bands): from 4 s (64 irreducible k-points) to 4 s (360 irreducible k-points) on 4 vCPUs (AMD EPYC), summing to 12 s.", "Together these used 39 vCPU-minutes."]}}